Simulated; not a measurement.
{"formula": "BiMgO3", "space_group": "P2_1/c", "property": "elastic stiffness", "method": {"name": "r²SCAN, from the stresses under strains of about 1% with the atoms relaxed, at 0 K", "program": "dft", "known_error": "In our tests of r²SCAN on semiconductors and insulators without moments, the bulk modulus was typically 6% from the measured one (167 crystals), and the shear modulus 4%, mostly too high (57)."}, "notes": ["The constants are the independent ones, in Voigt's notation, with x along a and y in the plane of a and b.", "The first three moduli are a polycrystal's, as Hill's means of Reuss's and Voigt's bounds, and they give the sound speeds and the Debye temperature. The hydrostatic bulk modulus is a single crystal's, in the limit of zero pressure. The minimum conductivity is Cahill's estimate of what vibrations alone would carry in the same solid fully disordered, at high temperature, and isn't the crystal's.", "An elastically stable crystal can still have unstable vibrations.", "The values leave out spin–orbit coupling.", "The remaining notes are on the crystal's structure and ground state.", "The gap in r²SCAN is typically 20 to 30% too narrow, by our tests.", "With spin–orbit coupling a gap in r²SCAN is usually too narrow, so it needn't be nearer the real one than the gap without."], "structure": {"cell": {"a": 5.603, "b": 5.657, "c": 9.811, "beta": 124.61}, "sites": [["Bi", "2a", 0, 0, 0], ["Bi", "2d", 0.5, 0, 0.5], ["Mg", "4e", 0.242, 0.0213, 0.7196], ["O", "4e", 0.1278, 0.1422, 0.4613], ["O", "4e", 0.2436, 0.6895, 0.3902], ["O", "4e", 0.4135, 0.1346, 0.2716]], "relaxed_in": "r²SCAN", "starting_structure": "a guess, made by putting other elements into another crystal's structure, and relaxing or resizing it with learned potentials"}, "values": {"bulk_modulus_GPa": 140, "shear_modulus_GPa": 64.6, "young_modulus_GPa": 168, "poisson_ratio": 0.3, "elastically_stable": true, "elastic_constants_GPa": {"C11": 230, "C12": 107, "C13": 80.4, "C22": 262, "C23": 89.6, "C33": 221, "C44": 57.0, "C55": 66.4, "C66": 63.2, "C15": -17.4, "C25": -12.8, "C35": 17.4, "C46": -10.7}, "density_g_per_cm3": 7.3, "hydrostatic_bulk_modulus_GPa": 139, "bulk_modulus_bounds_GPa": [139, 141], "shear_modulus_bounds_GPa": [62.9, 66.3], "universal_anisotropy_index": 0.28, "bulk_over_shear_modulus": 2.16, "young_moduli_along_x_y_z_GPa": [171, 196, 170], "linear_compressibilities_along_x_y_z_per_TPa": [2.53, 1.83, 2.85], "longitudinal_sound_speed_km_per_s": 5.56, "transverse_sound_speed_km_per_s": 2.98, "mean_sound_speed_km_per_s": 3.32, "debye_temperature_K": 423, "minimum_lattice_thermal_conductivity_W_per_m_K": 1.2}, "ground_state": {"method": "r²SCAN", "program": "dft", "energy_above_hull_meV_per_atom": 117, "magnetic_order": "none"}, "notes_on_the_results": {"notes": ["The remaining notes are on the crystal's structure and ground state.", "Another structure of this formula, one built by analogy with a form of BaBiO₃, in space group R-3, lies 18 meV per atom below the crystal."]}, "run_times": {"this_property": ["r²SCAN relaxation in a fixed cell for the elastic constants, 9 runs (20 atoms, 72 k-points): from 13 s (4 steps) to 41 s (6 steps) on 16 vCPUs (AMD EPYC), summing to 3.3 min."]}}